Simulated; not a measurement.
{"series": "Defects between the sites in diamond, at the charge +1", "what_changes": "the guest", "about": "These values are gathered from the members' own records, and the series may have further members that aren't given here. A pair of members is compared in the methods that have both. The methods disagree on it if two put it in opposite orders, each by more than any stated margin, and it's otherwise too close to tell if one is within that margin. Signs are counted likewise. A percentage is null where the mean size is within the margin. Agreement between methods doesn't show that they're right.", "quantities": [{"quantity": "the relaxation volume with the Fermi level tied to the conduction band's edge, in Å³", "methods_and_checks": ["Plane-wave PAW DFT, from supercells' stresses, with each method on its own lattice. Against measurements, and as a share of their mean size, HSE06 missed the volumes of 12 dopants in Si, Ge, GaAs and diamond by 20% on average, the pressure shifts of 16 levels in Si, Ge, GaAs and InP by 19%, and the traceless dipoles of 6 defects in Si and diamond by 26%, with every clear sign right. Most of those levels' shifts are largely the band's own. No other host was checked, and so no oxide or nitride."], "members": [{"member": "an interstitial B", "HSE06": 11.7, "DD-r²SCAN": 11.8, "r²SCAN": 12.0}, {"member": "an interstitial C", "HSE06": 11.1, "DD-r²SCAN": 11.3, "r²SCAN": 11.5}, {"member": "an interstitial H", "HSE06": 4.3, "DD-r²SCAN": 4.6, "HSEsol": 4.0}, {"member": "an interstitial N", "HSE06": 10.5, "DD-r²SCAN": 10.6, "r²SCAN": 10.9}], "agreement": {"margin": 0.7, "all methods": {"on_each_member's_sign": {"agree": 4, "disagree": 0}, "on_each_pair's_order": {"agree": 4, "disagree": 0, "too_close_to_tell": 2}}, "DD-r²SCAN against HSE06": {"on_each_member's_sign": {"agree": 4, "disagree": 0}, "on_each_pair's_order": {"agree": 4, "disagree": 0, "too_close_to_tell": 2}, "mean_difference": 0.175, "mean_absolute_difference_as_percent_of_the_mean_size": 1.9, "mean_absolute_difference_in_changes_between_members_as_percent_of_their_mean_size": 3.1}, "r²SCAN against HSE06": {"on_each_member's_sign": {"agree": 3, "disagree": 0}, "on_each_pair's_order": {"agree": 1, "disagree": 0, "too_close_to_tell": 2}, "mean_difference": 0.367, "mean_absolute_difference_as_percent_of_the_mean_size": 3.3, "mean_absolute_difference_in_changes_between_members_as_percent_of_their_mean_size": 8.3}}}]}